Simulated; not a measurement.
{"property": "segregation of a dopant, solute or vacancy to a planar fault", "host": "Cu", "host_structure": "fcc", "fault": "top of the slip by 1/6[1 1 -2] on (1 1 1)", "guest": "W on a site of Cu", "series": ["Guests on sites of Cu at the top of the slip by 1/6[1 1 -2] on (1 1 1) in fcc Cu"], "definition": "A segregation energy is that of the cell with the guest at a site, less that with it at the reference, 11.4 Å from the fault's middle. A negative one means that the fault binds the guest. The crystal has slipped by 0.53 of the vector, where its energy is highest, so a negative one lowers the barrier to slip.", "method": "r²SCAN, with plane waves and PAW, in a fixed periodic cell of 132 sites, in which the faults lie 23 Å apart and the guest 8.8 Å from its images. The learned potential PET-MAD, which knows no charge, relaxed 15 starts, with the guest or its neighbours pushed off each site. r²SCAN relaxed every atom, from each ideal site, keeping each start's symmetry, with each atomic plane's centre held sideways. The plane waves faded out smoothly about a cutoff of 450 eV, with Gaussian smearing of 0.2 eV, and energies are taken to zero width. It was relaxed on 4×4×1 k-points, and its energy is on 7×7×2. The DFT code's search for lower electronic states ran on each final structure, on the coarser mesh, and included magnetic ones. PBEsol and RPBE repeated the main sites as single points on r²SCAN's structures, at 360 and 360 eV. The structures were scaled by 0.997 for PBEsol and 1.027 for RPBE, which brings the pure host to that functional's own volume. There is no spin–orbit coupling, and no vibration or temperature. Neighbours are listed out to 3.08 Å, or to 1.22 times the nearest one's distance if that is more.", "known_errors": "These segregation energies haven't been checked against measurements. Wider or longer cells, or denser k-meshes, moved the energies of ten substitutional solutes in nonmagnetic elemental metals by 0.005 eV (5%) on average, and at most by 0.02. Larger cells weren't tried in compounds. A search with three times the starts and no symmetry changed one of 13 cases drawn at random, none of them an interstitial, by over 0.01 eV. That was Ni in TiN, by 0.06, which can leave its site in several directions. A metal's expansion is an estimate, corrected by the finer mesh's stress and a guessed stiffness, and can differ by 0.05 Å from its relaxed structure's.", "segregation_energy_on_the_site_nearest_the_fault's_middle_eV": {"r2SCAN": 0.005, "PBEsol": 0.0, "RPBE": 0.023}, "agreement": "A method is within 0.01 of zero, so the sign is unsure. They span 0.023, or 246% of their mean size.", "lowest_site_near_the_fault": {"height_ang": -3.13, "segregation_energy_eV": {"r2SCAN": -0.008, "PBEsol": -0.009, "RPBE": -0.002}}, "sites": [{"height_ang": -1.06, "segregation_energy_eV": {"r2SCAN": 0.005, "PBEsol": 0.0, "RPBE": 0.023}, "r2SCAN": {"without_the_guest": {"neighbours_ang": "2 Cu at 2.471, 9 Cu at 2.529, 1 Cu at 3.018, 1 Cu at 3.081", "bader_charge_e": 0.0}, "neighbours_ang": "2 Cu at 2.521, 2 Cu at 2.556, 2 Cu at 2.563, 2 Cu at 2.584, 2 Cu at 2.591, 1 Cu at 2.604, 1 Cu at 2.972, 1 Cu at 2.997", "move_off_the_site_ang": 0.05, "bader_charge_e": 0.58, "segregation_on_the_coarser_mesh_eV": 0.007}}, {"height_ang": -3.13, "segregation_energy_eV": {"r2SCAN": -0.008, "PBEsol": -0.009, "RPBE": -0.002}, "r2SCAN": {"without_the_guest": {"neighbours_ang": "12 Cu at 2.529", "bader_charge_e": 0.0}, "neighbours_ang": "6 Cu at 2.564, 2 Cu at 2.569, 4 Cu at 2.576", "move_off_the_site_ang": 0.01, "bader_charge_e": 0.59, "segregation_on_the_coarser_mesh_eV": -0.011}}, {"height_ang": -5.19, "segregation_energy_eV": {"r2SCAN": -0.008, "PBEsol": -0.008, "RPBE": -0.006}, "r2SCAN": {"without_the_guest": {"neighbours_ang": "12 Cu at 2.528", "bader_charge_e": 0.0}, "neighbours_ang": "6 Cu at 2.565, 6 Cu at 2.572", "move_off_the_site_ang": 0.0, "bader_charge_e": 0.58, "segregation_on_the_coarser_mesh_eV": 0.003}}, {"height_ang": -9.32, "segregation_energy_eV": {"r2SCAN": -0.001}, "r2SCAN": {"without_the_guest": {"neighbours_ang": "12 Cu at 2.528", "bader_charge_e": 0.0}, "neighbours_ang": "6 Cu at 2.565, 6 Cu at 2.572", "move_off_the_site_ang": 0.0, "bader_charge_e": 0.58, "segregation_on_the_coarser_mesh_eV": 0.0}}, {"height_ang": -11.39, "role": "the reference", "stands_at_eV": 0.0, "r2SCAN": {"without_the_guest": {"neighbours_ang": "12 Cu at 2.528", "bader_charge_e": 0.0}, "neighbours_ang": "6 Cu at 2.565, 6 Cu at 2.572", "move_off_the_site_ang": 0.0, "bader_charge_e": 0.58}}], "change_in_the_fault's_energy_for_each_percent_of_those_sites_mJ_per_m2": {"about": "It's an estimate for dilute guests spread at random, with no segregation. One part sums the energies on the 6 atomic planes of Cu nearest the fault, and is uncertain by about 0.9, from the reference alone. The other is from the fault's own stress, as each per cent changes the lattice by +0.167%, taken as alike along all axes.", "r2SCAN": 0.8, "its_parts": {"from_the_sites": -0.6, "from_the_lattice": 1.4}}, "relaxation_volume_at_the_reference_from_the_cell's_pressure_r2SCAN_ang3": 5.8, "clean_fault_r2SCAN": {"energy_mJ_per_m2": 187, "expansion_along_the_normal_ang": 0.06, "volume_for_each_site_ang3": 11.46}, "perfect_crystal_r2SCAN": {"space_group": "Fm-3m (225)", "unstrained_cell_to_which_the_indices_refer": {"a_ang": 3.576, "b_ang": 3.576, "c_ang": 3.576, "alpha": 90.0, "beta": 90.0, "gamma": 90.0}, "bulk_modulus_at_fixed_shape_and_sites_GPa": 162}, "structures_r2SCAN": {"about": "The atoms are those nearest the guest, in Å from it, with z along the fault's normal.", "cell_ang": [[7.585, -4.379, 0.0], [0.0, 8.759, 0.0], [-0.594, -0.343, 22.775]], "at_a_height_of_-1.06_ang": ["W 0.000 0.000 0.000", "Cu -0.633 1.141 2.158", "Cu 0.671 -1.118 2.158", "Cu 1.268 -2.219 -0.024", "Cu -1.288 2.208 -0.024", "Cu 1.267 2.226 -0.060", "Cu 2.562 -0.016 -0.060", "Cu -1.308 -2.228 -0.053", "Cu -2.584 -0.019 -0.053", "Cu -0.016 1.468 -2.135", "Cu 1.263 -0.748 -2.135", "Cu -1.288 -0.744 -2.137", "Cu -1.849 -1.068 2.067", "Cu 1.891 1.092 2.053", "Cu 2.509 1.448 -2.120", "Cu -0.012 -2.919 -2.111", "Cu -2.534 1.449 -2.111", "Cu -0.597 -3.270 2.087", "Cu -3.130 1.118 2.087", "Cu 3.183 -1.085 2.086", "Cu 0.652 3.299 2.086", "Cu -0.611 -0.353 4.175", "Cu 3.769 2.176 -0.050", "Cu -1.882 3.322 2.095", "Cu 1.936 -3.291 2.095", "Cu -0.015 4.377 -0.044", "Cu 3.783 -2.202 -0.044", "Cu -1.274 3.651 -2.116", "Cu 2.525 -2.929 -2.116", "Cu 3.791 -0.746 -2.124"], "at_the_reference": ["W 0.000 0.000 0.000", "Cu 1.282 2.221 0.000", "Cu 2.565 0.000 0.000", "Cu -1.282 -2.221 0.000", "Cu 1.283 -2.222 0.000", "Cu -2.565 0.000 0.000", "Cu -1.283 2.222 0.000", "Cu -1.283 -0.741 -2.102", "Cu -1.284 0.741 2.102", "Cu 0.000 1.482 -2.102", "Cu 0.000 -1.482 2.102", "Cu 1.284 -0.741 -2.102", "Cu 1.283 0.741 2.102", "Cu -2.525 -1.458 2.072", "Cu 2.525 1.458 -2.072", "Cu 2.526 -1.457 2.073", "Cu -0.001 -2.916 -2.073", "Cu 0.001 2.916 2.073", "Cu -2.526 1.457 -2.073", "Cu 3.793 2.190 0.000", "Cu 0.000 4.379 0.000", "Cu 3.793 -2.190 0.000", "Cu 3.802 -0.735 -2.076", "Cu -2.538 2.925 2.076", "Cu -1.264 3.660 -2.076", "Cu -1.264 -3.661 2.076", "Cu 1.264 3.661 -2.076", "Cu 1.264 -3.660 2.076", "Cu 2.538 -2.925 -2.076", "Cu -3.802 0.735 2.076"]}, "run_times": ["r²SCAN relaxation of the perfect crystal, in the DFT code (1 atoms): 12 s on 8 vCPUs (AMD EPYC).", "r²SCAN single points of the perfect crystal, in the DFT code (11 atoms): 170 s on 8 vCPUs (AMD EPYC).", "r²SCAN relaxations and single points along a slip, in the DFT code, 2 runs (11 atoms): 108 to 1,056 s each on 16 vCPUs (AMD EPYC).", "a search of a guest's sites and forms on the learned potential PET-MAD (132 atoms): 44 s on 16 vCPUs (Intel Xeon).", "r²SCAN runs of the wide cell without a guest, in the DFT code, 2 runs (132 atoms): 86 to 477 s each on 16 vCPUs (AMD EPYC).", "r²SCAN relaxation and single point of a guest at one site, in the DFT code, 5 runs (132 atoms): 842 to 1,359 s each on 16 vCPUs (AMD EPYC).", "PBEsol search for the perfect crystal's volume, in the DFT code (1 atoms): 4 s on 8 vCPUs (AMD EPYC).", "PBEsol single points on r²SCAN's structures, in the DFT code, 4 runs (132 atoms): 308 to 533 s each on 16 vCPUs (AMD EPYC).", "RPBE search for the perfect crystal's volume, in the DFT code (1 atoms): 6 s on 8 vCPUs (AMD EPYC).", "RPBE single points on r²SCAN's structures, in the DFT code, 4 runs (132 atoms): 342 to 560 s each on 16 vCPUs (AMD EPYC)."]}